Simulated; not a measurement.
{"series": "Interstitials at the I1 stacking fault on (0 0 0 1) in wurtzite GaN", "what_changes": "the guest", "about": "These values are gathered from the members' own records, and the series may have further members that aren't given here. A pair of members is compared in the methods that have both. The methods disagree on it if two put it in opposite orders, each by more than any stated margin, and it's otherwise too close to tell if one is within that margin. Signs are counted likewise. A percentage is null where the mean size is within the margin. Agreement between methods doesn't show that they're right.", "quantities": [{"quantity": "the segregation energy on the lowest site found in the fault's own layers, in eV", "methods_and_checks": ["Each energy is against a site far from the fault, and is negative where the fault binds the guest. The fault is polar: in r²SCAN an electron's potential energy steps by −0.092 eV across it, as the height rises towards the cation face. So a positive guest lies 0.092 eV higher anywhere above the fault, until free carriers screen the step. Its energies are shifted to count from the crystal on the other side, with the repeated cell's own field taken out. Every method takes r²SCAN's step, so they agree more than they otherwise would. r²SCAN relaxed a member in the DFT code, with plane waves and PAW, and any other functional is a single point on that structure, scaled to its own volume but for HSE06 and TASK. No segregation energy has been checked against a measurement."], "members": [{"member": "interstitial H, at a charge of +1", "r2SCAN": 0.026, "HSE06": 0.018, "PBEsol": 0.029}, {"member": "interstitial Li, at a charge of +1", "r2SCAN": -0.264, "HSE06": -0.284, "PBEsol": -0.226}, {"member": "interstitial Na, at a charge of +1", "r2SCAN": 0.948, "HSE06": 0.934, "PBEsol": 0.89}, {"member": "interstitial Cu, at a charge of +1", "r2SCAN": -0.09, "HSE06": -0.104, "PBEsol": -0.084}], "agreement": {"margin": 0.01, "all methods": {"on_each_member's_sign": {"agree": 4, "disagree": 0}, "on_each_pair's_order": {"agree": 6, "disagree": 0}}, "HSE06 against r2SCAN": {"on_each_member's_sign": {"agree": 4, "disagree": 0}, "on_each_pair's_order": {"agree": 6, "disagree": 0}, "mean_difference": -0.014, "mean_absolute_difference_as_percent_of_the_mean_size": 4.2, "mean_absolute_difference_in_changes_between_members_as_percent_of_their_mean_size": 1.0}, "PBEsol against r2SCAN": {"on_each_member's_sign": {"agree": 4, "disagree": 0}, "on_each_pair's_order": {"agree": 6, "disagree": 0}, "mean_difference": -0.00275, "mean_absolute_difference_as_percent_of_the_mean_size": 7.9, "mean_absolute_difference_in_changes_between_members_as_percent_of_their_mean_size": 7.8}}}]}